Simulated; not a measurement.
{"reaction": "Ir(acac) + H2O → IrH(acac)(OH)", "what": "Oxidative addition in the gas: the metal inserts into the O–H bond of H2O.", "abbreviations": {"acac": "acetylacetonate, C5H7O2"}, "about": "One reaction of two uncharged molecules in the gas. The first is a precursor for atomic layer or chemical vapour deposition, a fragment of one or the product of its earlier exchanges, and the other a co-reactant, etchant, by-product or radical that it may meet. Such reactions run where doses overlap, and are only analogues of those on a surface. The reaction was listed by rule, so the same pair may react faster in another way, and its molecules may never have been made. Each is taken as a monomer, though some, such as BH3 and many of Al's, dimerise. Formulas show which atoms are joined, and no multiple bonds.", "method": {"program": "PySCF 2.15.1, in Gaussian basis sets with density fitting. Elements beyond Kr have scalar-relativistic core potentials, and lighter ones no relativity.", "search": "The learned potential OrbMol-v2 searched each molecule's shapes, conformers and spins. It sought the path from random guesses with the bonds half made, and by drawing the free molecules together, and followed each saddle down on both sides. Isomers of one complex are taken to interconvert freely.", "structures": "The lowest few forms of each molecule and the lowest path's saddles were relaxed in ωB97X-D3(BJ), in def2-TZVP with def2-SVP on C and H. So were that path's intermediates, and the reactants' complex and the deepest one where the potential binds them by over 34 kJ/mol, in one whole spin. That functional also gave the harmonic vibrations (by finite differences), the dipoles, the Mayer bond orders and the Hirshfeld charges, whose free atoms are spherical, spin-restricted Hartree–Fock ones.", "energies": "Single points on those structures in def2-TZVPD, with no counterpoise correction. ωB97M-V is the main method, and each molecule has the spin that is lowest in it. Open shells are unrestricted, and so is a singlet saddle, pair's complex or molecule with a partly filled d shell, where ωB97X-D3(BJ) finds that lower. Those states were tested for stability only in that functional, from which the others start. The d⁰ molecules of Cr, Ru and Os were tested too, unless a doubt says otherwise, but are taken as open shells only where all four functionals prefer that by 8 kJ/mol or more, since exact exchange favours it. Other singlet molecules are restricted and untested. r²SCAN has no exact exchange, and usually puts barriers too low. Spin–orbit coupling is left out, but for the levels of free O, OH and halogen atoms, which are from separate first-order PBE0 runs in our DFT code.", "CCSD(T)": "On restricted Hartree–Fock orbitals with a frozen core, in def2-TZVPP, plus MP2's change on going to def2-QZVPP. It isn't extrapolated to a complete basis. Transition metals' outer s and p shells, and the d shells of Ga to Br and In to I, are correlated in these valence bases with no counterpoise correction, which overbinds their saddles and complexes (by up to 26 kJ/mol, or 39%, in a few tests in MP2).", "thermal_terms": "Ideal gases at 1 bar, of rigid rotors with unscaled harmonic vibrations, each in one conformer. The entropy of modes under about 100 cm⁻¹ is damped by Grimme's formula. All the methods share these terms.", "rates": "Transition-state theory from the free reactants over each saddle, with Eckart's tunnelling. That is in series with their meeting, as hard spheres 5 Å across, and with the products' parting, by detailed balance with such a meeting (or for a single product, with its falling apart at kT/h). They're forward rates, in the limit of high pressure, with any complex in a steady state. An error of 10 kJ/mol changes one eightfold at 300 °C. The shared entropies' error can be tenfold too, and isn't in the spread."}, "known_errors": ["Against measurements on small molecules, ωB97M-V missed three of our five marks. Its reaction enthalpies are off by 7 kJ/mol on average (8%) in 27 cases with no transition metal, which passed, and by 20 (24%) in 14 with one, which missed. Its 16 rates of abstraction are off threefold on average, which passed. Its 12 other rates are off twentyfold, and their changes between like cases by 106%, which missed. The worst are its only two of transition metals: Ti(NMe2)4 with NH3 is ten million times too slow, for no known reason, and Fe(CO)4 with H2, which changes spin, 20,000 times too fast. Its 20 activation energies are off by 7 kJ/mol (42%), which missed. In that order CCSD(T), which lacks that Ti case, is off by 6%, 16%, elevenfold, eightfold and 21%. Four more cases have no calculated rate. Nearly all the rates are of silanes and germanes, and none is of Mo, W, Ru, Rh or Ir, nor of an exchange between centres, a silylation, an addition to an oxo or a transfer of O.", "In 47 random cases with a rate, most of them small, a separate search from other random starts gave one over ten times higher in 1 (2%), by 300,000 times, and over ten times lower in 2.", "DFT refines only the potential's lowest saddle for a stage, unless that fails. "], "molecules": {"Ir(acac)": {"spin": "singlet", "charges_e": ["Ir +0.05"], "dipole_D": 2.35, "symmetry_number": 2}, "H2O": {"spin": "singlet", "reacting_bonds": ["O–H 0.96 Å, order 1.00"], "dipole_D": 2.05, "symmetry_number": 2}, "IrH(acac)(OH)": {"spin": "singlet", "other_spins_over_it_kJ_mol": {"triplet": {"ωB97M-V": 24.5, "PW6B95-D3(BJ)": 28.3, "PBE0-D3(BJ)": 20.6, "r²SCAN-D4": 10.6}}, "reacting_bonds": ["Ir–O 1.89 Å, order 1.07", "Ir–H 1.53 Å, order 1.00"], "charges_e": ["Ir +0.27"], "dipole_D": 3.89, "symmetry_number": 1}}, "the_parted_bond_in_the_product": "O–H 2.48 Å, order 0.03", "reaction_enthalpy_at_298_K_kJ_mol": {"ωB97M-V": -177.9, "PW6B95-D3(BJ)": -169.4, "PBE0-D3(BJ)": -174.0, "r²SCAN-D4": -190.7, "CCSD(T)": -176.2, "range": "21.3 kJ/mol, 12% of their mean size", "signs": "agree"}, "of_which_zero_point_kJ_mol": 1.7, "reaction_entropy_at_298_K_J_mol_K": -142.1, "ωB97M-V_reaction_free_energy_at_1_bar_kJ_mol": {"100 °C": -124.4, "200 °C": -109.6, "300 °C": -95.0, "400 °C": -80.6}, "paths": [{"whole_spin": "singlet", "tries": 88, "path": "The lowest found. A lower one may exist.", "stages": [{"saddle_between": "the reactants' complex and the product, by descents on the potential, whose saddle is like this one", "imaginary_mode_cm-1": "1169i", "enthalpy_over_the_free_reactants_at_298_K_kJ_mol": {"ωB97M-V": -58.5, "PW6B95-D3(BJ)": -56.9, "PBE0-D3(BJ)": -64.4, "r²SCAN-D4": -80.0, "CCSD(T)": -62.2, "range": "23.1 kJ/mol, 36% of their mean size", "signs": "agree"}, "of_which_zero_point_kJ_mol": -2.2, "entropy_at_298_K_J_mol_K": -143.3, "parting": ["O–H 1.35 Å, order 0.34"], "forming": ["Ir–O 2.07 Å, order 0.59", "Ir–H 1.62 Å, order 0.70"], "charge_on_the_first_reactants_atoms_e": 0.09, "structure_Å": "Ir 0.00 0.00 0.00; C -3.98 -1.01 1.15; H -4.40 -1.35 2.11; H -4.47 -0.08 0.84; H -4.18 -1.77 0.38; C -2.49 -0.78 1.23; O -1.95 -0.38 0.15; C -1.80 -1.01 2.44; H -2.40 -1.37 3.28; C -0.44 -0.81 2.69; C 0.13 -1.08 4.06; H 0.59 -0.17 4.45; H -0.64 -1.43 4.76; H 0.92 -1.84 3.97; O 0.44 -0.38 1.85; O 2.01 0.36 -0.35; H 1.32 -0.79 -0.49; H 2.45 0.27 0.50"}], "lowest_complexes_found": [{"what": "the reactants' complex", "enthalpy_over_the_free_reactants_at_298_K_kJ_mol": {"ωB97M-V": -109.2, "PW6B95-D3(BJ)": -104.2, "PBE0-D3(BJ)": -105.2, "r²SCAN-D4": -108.4, "range": "5.0 kJ/mol, 5% of their mean size", "signs": "agree"}, "entropy_at_298_K_J_mol_K": -130.9, "parting": ["O–H 0.97 Å, order 0.96"], "forming": ["Ir–O 2.15 Å, order 0.35", "Ir–H 2.53 Å, order 0.00"], "charge_on_the_first_reactants_atoms_e": -0.21}]}], "rates": {"°C": [100, 200, 300, 400], "log10_rate_constant_cm3_per_molecule_and_s": {"ωB97M-V": [-9.3, -9.2, -9.2, -9.3], "PW6B95-D3(BJ)": [-9.3, -9.2, -9.2, -9.4], "PBE0-D3(BJ)": [-9.3, -9.2, -9.2, -9.2], "r²SCAN-D4": [-9.3, -9.2, -9.2, -9.1], "CCSD(T)": [-9.3, -9.2, -9.2, -9.3], "range": [0.0, 0.0, 0.0, 0.3]}, "ωB97M-V_log10_chance_per_collision": [0.0, 0.0, 0.0, -0.2], "ωB97M-V_limited_at_300_°C_by": "the reactants' meeting, so this is only a ceiling, and the need to line up can make the real rate far lower", "ωB97M-V_tunnelling_factor_at_the_highest_saddle": [1.0, 1.0, 1.0, 1.0]}, "doubts": ["A single product has to lose its energy in collisions, so at a reactor's low pressure the rate can be far lower, or the product may fall apart in another way.", "Some of these results are doubtful; see the notes after them."], "notes_on_the_results": {"doubts": ["Its highest saddle lies below the free reactants in electronic energy, where transition-state theory overstates the rate. No barrier was sought on the way into the complex before it."]}, "run_times": ["search over shapes, conformers and spins, with the learned potential OrbMol-v2, 3 runs (3 to 18 atoms): 13 to 86 s each on 4 vCPUs (AMD EPYC, Intel Xeon).", "ωB97X-D3(BJ) relaxations and vibrations, and single points in four functionals, in PySCF, 2 runs (15 to 18 atoms): 2,078 to 3,979 s each on 8 vCPUs (AMD EPYC, Intel Xeon).", "ωB97X-D3(BJ) relaxations and vibrations, and single points in four functionals, in PySCF (3 atoms): 18 s on 4 vCPUs (AMD EPYC).", "search for a reaction's path, with the learned potential OrbMol-v2 (18 atoms): 373 s on 16 vCPUs (AMD EPYC).", "ωB97X-D3(BJ) saddle search and vibrations, and single points in four functionals, in PySCF (18 atoms): 914 s on 8 vCPUs (AMD EPYC).", "ωB97X-D3(BJ) relaxation of a complex, its vibrations, and single points in four functionals, in PySCF (18 atoms): 1,759 s on 8 vCPUs (AMD EPYC).", "CCSD(T) in a triple-zeta basis, and MP2 in that and a quadruple-zeta one, in PySCF, 3 runs (15 to 18 atoms): 4,053 to 7,213 s each on 32 vCPUs (AMD EPYC, Intel Xeon).", "CCSD(T) in a triple-zeta basis, and MP2 in that and a quadruple-zeta one, in PySCF (3 atoms): 5 s on 4 vCPUs (AMD EPYC)."]}